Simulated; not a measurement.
{"reaction": "WH(O)Cl3 + AlH3 → WH2(O)Cl2 + AlH2Cl", "what": "Exchange of ligands in the gas: Cl on W changes places with H on the Al of AlH3.", "about": "One reaction of two uncharged molecules in the gas. The first is a precursor for atomic layer or chemical vapour deposition, a fragment of one or the product of its earlier exchanges, and the other a co-reactant, etchant, by-product or radical that it may meet. Such reactions run where doses overlap, and are only analogues of those on a surface. The reaction was listed by rule, so the same pair may react faster in another way, and its molecules may never have been made. Each is taken as a monomer, though some, such as BH3 and many of Al's, dimerise. Formulas show which atoms are joined, and no multiple bonds.", "method": {"program": "PySCF 2.15.1, in Gaussian basis sets with density fitting. Elements beyond Kr have scalar-relativistic core potentials, and lighter ones no relativity.", "search": "The learned potential OrbMol-v2 searched each molecule's shapes, conformers and spins. It sought the path from random guesses with the bonds half made, and by drawing the free molecules together, and followed each saddle down on both sides. Isomers of one complex are taken to interconvert freely.", "structures": "The lowest few forms of each molecule and the lowest path's saddles were relaxed in ωB97X-D3(BJ), in def2-TZVP with def2-SVP on C and H. So were that path's intermediates, and the reactants' complex and the deepest one where the potential binds them by over 34 kJ/mol, in one whole spin. That functional also gave the harmonic vibrations (by finite differences), the dipoles, the Mayer bond orders and the Hirshfeld charges, whose free atoms are spherical, spin-restricted Hartree–Fock ones. A structure that is marked as repeated is ωB97X-V's instead, as are its vibrations.", "energies": "Single points on those structures in def2-TZVPD, with no counterpoise correction. ωB97M-V is the main method, and each molecule has the spin that is lowest in it. Open shells are unrestricted, and so is a singlet saddle, pair's complex or molecule with a partly filled d shell, where ωB97X-D3(BJ) finds that lower. Those states were tested for stability only in that functional, from which the others start. The d⁰ molecules of Cr, Ru and Os were tested too, unless a doubt says otherwise, but are taken as open shells only where all four functionals prefer that by 8 kJ/mol or more, since exact exchange favours it. Other singlet molecules are restricted and untested. r²SCAN has no exact exchange, and usually puts barriers too low. Spin–orbit coupling is left out, but for the levels of free O, OH and halogen atoms, which are from separate first-order PBE0 runs in our DFT code.", "CCSD(T)": "On restricted Hartree–Fock orbitals with a frozen core, in def2-TZVPP, plus MP2's change on going to def2-QZVPP. It isn't extrapolated to a complete basis. Transition metals' outer s and p shells, and the d shells of Ga to Br and In to I, are correlated in these valence bases with no counterpoise correction, which overbinds their saddles and complexes (by up to 26 kJ/mol, or 39%, in a few tests in MP2).", "thermal_terms": "Ideal gases at 1 bar, of rigid rotors with unscaled harmonic vibrations, each in one conformer. The entropy of modes under about 100 cm⁻¹ is damped by Grimme's formula. All the methods share these terms.", "rates": "Transition-state theory from the free reactants over each saddle, with Eckart's tunnelling. That is in series with their meeting, as hard spheres 5 Å across, and with the products' parting, by detailed balance with such a meeting (or for a single product, with its falling apart at kT/h). They're forward rates, in the limit of high pressure, with any complex in a steady state. An error of 10 kJ/mol changes one eightfold at 300 °C. The shared entropies' error can be tenfold too, and isn't in the spread."}, "known_errors": ["Against measurements on small molecules, ωB97M-V missed three of our five marks. Its reaction enthalpies are off by 7 kJ/mol on average (8%) in 27 cases with no transition metal, which passed, and by 20 (24%) in 14 with one, which missed. Its 16 rates of abstraction are off threefold on average, which passed. Its 12 other rates are off twentyfold, and their changes between like cases by 106%, which missed. The worst are its only two of transition metals: Ti(NMe2)4 with NH3 is ten million times too slow, for no known reason, and Fe(CO)4 with H2, which changes spin, 20,000 times too fast. Its 20 activation energies are off by 7 kJ/mol (42%), which missed. In that order CCSD(T), which lacks that Ti case, is off by 6%, 16%, elevenfold, eightfold and 21%. Four more cases have no calculated rate. Nearly all the rates are of silanes and germanes, and none is of Mo, W, Ru, Rh or Ir, nor of an exchange between centres, a silylation, an addition to an oxo or a transfer of O.", "In 47 random cases with a rate, most of them small, a separate search from other random starts gave one over ten times higher in 1 (2%), by 300,000 times, and over ten times lower in 2.", "DFT refines only the potential's lowest saddle for a stage, unless that fails. "], "molecules": {"WH(O)Cl3": {"spin": "singlet", "reacting_bonds": ["W–Cl 2.27 Å, order 1.13"], "charges_e": ["W +0.64"], "dipole_D": 0.66, "symmetry_number": 1}, "AlH3": {"spin": "singlet", "reacting_bonds": ["Al–H 1.59 Å, order 0.95"], "charges_e": ["Al +0.49"], "dipole_D": 0.0, "symmetry_number": 6}, "WH2(O)Cl2": {"spin": "singlet", "reacting_bonds": ["W–H 1.68 Å, order 0.92"], "charges_e": ["W +0.60"], "dipole_D": 0.75, "symmetry_number": 1}, "AlH2Cl": {"spin": "singlet", "reacting_bonds": ["Al–Cl 2.10 Å, order 1.18"], "charges_e": ["Al +0.52"], "dipole_D": 1.3, "symmetry_number": 2}}, "reaction_enthalpy_at_298_K_kJ_mol": {"ωB97M-V": -99.0, "PW6B95-D3(BJ)": -88.3, "PBE0-D3(BJ)": -89.8, "r²SCAN-D4": -83.6, "CCSD(T)": -97.1, "range": "15.4 kJ/mol, 17% of their mean size", "signs": "agree"}, "of_which_zero_point_kJ_mol": 6.5, "reaction_entropy_at_298_K_J_mol_K": 17.7, "ωB97M-V_reaction_free_energy_at_1_bar_kJ_mol": {"100 °C": -105.7, "200 °C": -107.5, "300 °C": -109.3, "400 °C": -111.0}, "paths": [{"whole_spin": "singlet", "tries": 128, "path": "The lowest that one search found. A lower one may exist.", "another_search": "Those tries were in two searches, and the other's path is 2.6 powers of ten slower at 300 °C in ωB97M-V.", "stages": [{"saddle_between": "the reactants' complex and the products' complex, by descents in DFT", "imaginary_mode_cm-1": "173i", "enthalpy_over_the_free_reactants_at_298_K_kJ_mol": {"ωB97M-V": -72.2, "PW6B95-D3(BJ)": -78.4, "PBE0-D3(BJ)": -75.6, "r²SCAN-D4": -73.9, "CCSD(T)": -67.9, "range": "10.5 kJ/mol, 14% of their mean size", "signs": "agree"}, "of_which_zero_point_kJ_mol": 14.4, "entropy_at_298_K_J_mol_K": -166.1, "parting": ["W–Cl 2.40 Å, order 0.92", "Al–H 1.95 Å, order 0.20"], "forming": ["W–H 1.73 Å, order 0.70", "Al–Cl 2.90 Å, order 0.17"], "other_bonds_between_the_two": ["W–Al 2.80 Å, order 0.21", "O–Al 1.84 Å, order 0.70"], "charge_on_the_first_reactants_atoms_e": -0.11, "structure_Å": "W 0.00 0.00 0.00; Cl -2.27 -0.18 0.07; Cl 2.20 -0.94 -0.20; Cl -0.16 0.86 -2.11; H -0.04 -1.67 -0.03; O 0.16 0.43 1.71; Al 1.84 1.18 1.75; H 1.86 2.75 1.66; H 2.86 0.30 2.56; H 1.24 1.20 -0.11"}], "lowest_complexes_found": [{"what": "the reactants' complex", "enthalpy_over_the_free_reactants_at_298_K_kJ_mol": {"ωB97M-V": -108.6, "PW6B95-D3(BJ)": -115.5, "PBE0-D3(BJ)": -114.1, "r²SCAN-D4": -116.9, "range": "8.3 kJ/mol, 7% of their mean size", "signs": "agree"}, "entropy_at_298_K_J_mol_K": -155.9, "parting": ["W–Cl 2.29 Å, order 1.11", "Al–H 1.86 Å, order 0.27"], "forming": ["W–H 1.77 Å, order 0.64", "Al–Cl 3.56 Å, order 0.00"], "other_bonds_between_the_two": ["W–Al 2.78 Å, order 0.27", "O–Al 1.83 Å, order 0.69"], "charge_on_the_first_reactants_atoms_e": -0.1}]}], "rates": {"caution": "Some of these results are doubtful; see the notes after them.", "°C": [100, 200, 300, 400], "log10_rate_constant_cm3_per_molecule_and_s": {"ωB97M-V": [-9.4, -9.3, -9.3, -9.5], "PW6B95-D3(BJ)": [-9.4, -9.3, -9.3, -9.3], "PBE0-D3(BJ)": [-9.4, -9.3, -9.3, -9.4], "r²SCAN-D4": [-9.4, -9.3, -9.3, -9.4], "CCSD(T)": [-9.4, -9.3, -9.4, -9.7], "range": [0.0, 0.0, 0.1, 0.4]}, "ωB97M-V_log10_chance_per_collision": [0.0, 0.0, 0.0, -0.2], "ωB97M-V_limited_at_300_°C_by": "the reactants' meeting, so this is only a ceiling, and the need to line up can make the real rate far lower", "ωB97M-V_tunnelling_factor_at_the_highest_saddle": [1.0, 1.0, 1.0, 1.0], "notes_on_the_results": {"caution": ["The other search's path has a saddle, whose enthalpy in ωB97M-V is -12 kJ/mol over the free reactants, and gives a log10 rate constant of -12.0 at 300 °C. The path here may go through as narrow a pass, whose entropy its ceiling leaves out, so the real rate may be as low as that."]}}, "doubts": ["Some of these results are doubtful; see the notes after them."], "notes_on_the_results": {"doubts": ["Its highest saddle lies below the free reactants in electronic energy, where transition-state theory overstates the rate. No barrier was sought on the way into the complex before it.", "The other search's path has a saddle, whose enthalpy in ωB97M-V is -12 kJ/mol over the free reactants, and gives a log10 rate constant of -12.0 at 300 °C. The path here may go through as narrow a pass, whose entropy its ceiling leaves out, so the real rate may be as low as that."]}, "run_times": ["search over shapes, conformers and spins, with the learned potential OrbMol-v2, 4 runs (4 to 6 atoms): 13 to 24 s each on 4 vCPUs (AMD EPYC, Intel Xeon).", "ωB97X-D3(BJ) relaxations and vibrations, and single points in four functionals, in PySCF, 3 runs (6 atoms): 228 to 318 s each on 8 vCPUs (AMD EPYC, Intel Xeon).", "ωB97X-D3(BJ) relaxations and vibrations, and single points in four functionals, in PySCF, 2 runs (4 atoms): 15 to 25 s each on 4 vCPUs (AMD EPYC).", "search for a reaction's path, with the learned potential OrbMol-v2, 2 runs (10 atoms): 182 to 357 s each on 16 vCPUs (AMD EPYC).", "ωB97X-D3(BJ) single points along a path, and a saddle search from its top, in PySCF (10 atoms): 2,321 s on 8 vCPUs (AMD EPYC).", "ωB97X-V single points along a path, and a saddle search from its top, in PySCF (10 atoms): 2,379 s on 32 vCPUs (AMD EPYC).", "ωB97X-D3(BJ) relaxation of a complex, its vibrations, and single points in four functionals, in PySCF, 2 runs (10 atoms): 751 to 961 s each on 8 vCPUs (AMD EPYC).", "ωB97X-V relaxation of a complex, its vibrations, and single points in four functionals, in PySCF (10 atoms): 772 s on 32 vCPUs (AMD EPYC).", "CCSD(T) in a triple-zeta basis, and MP2 in that and a quadruple-zeta one, in PySCF, 2 runs (10 atoms): 960 to 1,338 s each on 16 vCPUs (AMD EPYC, Intel Xeon).", "ωB97X-D3(BJ) saddle search and vibrations, and single points in four functionals, in PySCF (10 atoms): 1,482 s on 8 vCPUs (AMD EPYC).", "CCSD(T) in a triple-zeta basis, and MP2 in that and a quadruple-zeta one, in PySCF, 2 runs (6 atoms): 121 to 477 s each on 8 vCPUs (AMD EPYC).", "CCSD(T) in a triple-zeta basis, and MP2 in that and a quadruple-zeta one, in PySCF, 2 runs (4 atoms): 7 to 17 s each on 4 vCPUs (AMD EPYC).", "search for forms with the ligands in other places, with the learned potential OrbMol-v2 (6 atoms): 34 s on 4 vCPUs (Intel Xeon)."]}